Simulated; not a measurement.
{"formula": "Ti3Rh12Sn", "space_group": "P4/mmm", "property": "orbital make-up of the electronic states", "method": {"name": "r²SCAN, with Löwdin's projections of the states", "program": "our DFT code", "known_error": "In our tests on 61 crystals, our DFT code and VASP agreed within 0.05 eV on a centre and 1 point on a share nine times in ten, but another choice of orbitals often changes a share by 10 to 60% of itself, and typically moves a centre by 0.1 eV, or by 0.3 for an early metal's d and 0.7 for a metal's p."}, "notes": ["Our DFT code projects the states on free atoms' orbitals, made orthogonal by Löwdin's method, and our own script averages over energy, so counts and shares are approximate.", "A shell's centre is the mean energy of the middle 80% of its filled states, over all its element's atoms, and its marks are the means around their 10% and 90% points. Its count includes its share of the bonds, so a formally empty shell has one too.", "Energies are from the Fermi level, and states are counted down to −12 eV, or −17 for Ti 3d, Sn 5s and Sn 5p. A shell may have gaps between its marks, so its centre is a mean and needn't be a level. Weight in a distant band can pull a mark far out, and the centre too.", "Densities of states are of both spins, and are converged to about 5%, except beside narrow peaks and in dips. Those at the Fermi level are averaged over about 0.1 eV, so beside a steep edge they take in its tail.", "The rest of the states lies in shells that aren't named, such as most elements' outer s, or in no orbital, as between the atoms. Most metals' empty p shells aren't projected on, so their neighbours' counts and shares take in part of that weight.", "These states are calculated without spin–orbit coupling, which would split Sn 5p."], "structure": {"cell": {"a": 3.848, "c": 15.391}, "sites": [["Ti", "1a", 0, 0, 0], ["Ti", "2g", 0, 0, 0.249], ["Rh", "1c", 0.5, 0.5, 0], ["Rh", "1d", 0.5, 0.5, 0.5], ["Rh", "2h", 0.5, 0.5, 0.2457], ["Rh", "4i", 0, 0.5, 0.1229], ["Rh", "4i", 0, 0.5, 0.3677], ["Sn", "1b", 0, 0, 0.5]], "relaxed_in": "r²SCAN", "starting_structure": "a guess, made by putting other elements into another crystal's structure, and relaxing or resizing it with learned potentials"}, "values": {"filled_shells": {"Ti 3d": {"electrons_per_atom": 2.7, "centre_eV": -2.39, "lower_mark_eV": -4.8, "upper_mark_eV": -0.4}, "Rh 4d": {"electrons_per_atom": 8.2, "centre_eV": -2.77, "lower_mark_eV": -4.9, "upper_mark_eV": -0.8}, "Sn 5s": {"electrons_per_atom": 1.4, "centre_eV": -8.05, "lower_mark_eV": -9.9, "upper_mark_eV": -1.1}, "Sn 5p": {"electrons_per_atom": 2.5, "centre_eV": -4.4, "lower_mark_eV": -6.1, "upper_mark_eV": -1.5}}, "states_at_the_fermi_level_per_eV_per_atom": 0.84, "mean_states_per_eV_per_atom_in_ranges_from_the_fermi_level": {"−1.5 to 0 eV": 1.3, "−0.3 to 0 eV": 0.93, "0 to 0.3 eV": 0.7, "0 to 1.5 eV": 0.54}, "shares_at_the_fermi_level_percent": {"Rh 4d": 64, "Ti 3d": 17, "Sn 5p": 2, "Sn 5s": 1, "the rest": 17}, "states_at_the_fermi_level_per_eV_per_atom_of_its_element": {"Ti 3d": 0.76, "Rh 4d": 0.72, "Sn 5s": 0.094, "Sn 5p": 0.22}}, "ground_state": {"method": "r²SCAN", "program": "our DFT code", "energy_above_hull_meV_per_atom": 2, "magnetic_order": "none"}, "notes_on_the_results": {"notes": ["Within 1.5 eV of the Fermi level the density of states, per eV and atom and averaged over about 0.1 eV, is highest (1.96) at −1.05 eV. Within 1.5 eV of the Fermi level it is lowest (0.23) at +1.30 eV."]}, "run_times": {"this_property": ["Our DFT code, r²SCAN single point with density of states (16 atoms, 243 k-points, 1,445-point k-mesh for the density of states): 54 s on 16 vCPUs (Intel Xeon)."]}}